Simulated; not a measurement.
{"material": "Pm-3m YAg(110) on R-3m SrZrN₂(10-14)", "family": "metals on semiconductors and insulators", "design": {"substrate": "SrZrN2", "film": "YAg", "fit": 1}, "method": "One abrupt interface between two stoichiometric slabs in vacuum, at 0 K, with the film strained to the substrate. Indices are on the axes of each space group's standard setting. Each crystal was relaxed beforehand in r²SCAN+rVV10 in VASP. The learned potential PET-MAD ranked its faces and endings, and with D3 chose the arrangement, and but for magnetic metals and some other magnets set the film's thinning and inner displacements and each slab's far face, which DFT holds as they are. r²SCAN+rVV10 in our DFT code (PAW, 480 eV, dipole correction) relaxed up to 6 Å on each side of the interface, and the same atoms of each slab alone, for up to three pairs of endings. The values are those of the pair with the highest work of separation less the cost of its two cuts, which is the potential's less what the bare slabs gain in DFT. Band edges are those of the unstrained bulk crystals in HSE06, plus any spin–orbit shift from r²SCAN in VASP, lined up by the atoms' potentials in each slab's middle, and followed to the interface along any field there.", "check_against_measurements": {"summary": "The barriers were compared with published measurements on 249 pairs, whatever face was measured and with a pair's two barriers related by its measured gap, and were 0.45 eV off for electrons and 0.53 for holes (root mean square), with the largest misses on wide gaps. Their differences between two substrates under one metal beat predicting none, though for electrons only narrowly without the gaps of over 5 eV, but those between two metals on one substrate didn't: they were 0.44 eV off against 0.38, though 70% of those measured at 0.2 eV or more had the right sign. The works were compared with those of 62 pairs, mostly from liquid drops on ceramics or glass and then raised by 28% (the median by which the solid metals' calculated surface energies exceed their liquids' measured surface tensions), and were 0.76 J/m² too high on average, most of all on nitrides, SiC and diamond, and their differences were worse than predicting none (1.04 against 0.54 J/m²). The dipole is unchecked. Where two metals' barriers were calculated to differ by 0.65 eV or more, the measured difference was typically a third of that, so a ranking of metals is the calculation's, and may not hold in real contacts. The 25 electron barriers that were calculated at 0.6 eV or less, with 1.5 eV or more for holes, were 0.5 eV too low on average. About a fifth of the library was added after this comparison: most of its magnets, ordered alloys and semimetals, every crystal of over 24 atoms, and those with Pr, Nd or a noble gas. Eleven electron barriers with those metals, seven of them Cr's, were then 0.77 eV off, or 0.43 without Cr on BN, which was 2.2 eV too low. Three more were stopped unfinished.", "properties": {"electron barrier": {"bar": "missed, with an error in a change of substrate of 0.63 eV, against a bar of 0.40 and 1.31 for predicting no change", "least_change_taken_as_resolved": "0.65 eV"}, "hole barrier": {"bar": "missed, with an error in a change of substrate of 0.80 eV, against a bar of 0.40 and 1.71 for predicting no change", "least_change_taken_as_resolved": "0.8 eV"}}, "failed": {"a barrier's change between two metals on one substrate": "an error of 0.44 eV, against a bar of 0.40 and 0.38 for predicting no change", "work of separation": "an error in a change of 1.04 J/m², against a bar of 0.45 and 0.54 for predicting no change"}}, "known_limit": "Against measurements of liquid metals on crystals with a gap, this method's works of separation did worse than predicting no change. They are those of ideal, clean faces, and can be many times the measured ones, above all on diamond, SiC and nitrides. Our DFT code often warns that a k-mesh, which is shifted off Γ, lacks the crystal's symmetry. For 107 bulk crystals with that warning, the HSE06 gaps were within 0.1 eV of VASP's. Its effect on the slabs is untested.", "warnings": ["Nothing tests how far the two crystals would react in time, or whether this interface could be grown. Other faces, endings or oxygen contents can give very different values."], "caution": "Some of these results are doubtful; see the notes after them.", "substrate": {"formula": "SrZrN2", "space_group": "R-3m", "lattice_lengths_A": [3.37, 3.37, 17.731], "face": "(10-14)", "cells_in_the_ending": 1, "outer_planes_before_relaxing": "SrZrN, N at 0.3 Å, SrZrN at 2.5 Å, N at 2.8 Å", "on_the_relaxed_bare_face": "each element's outermost atom lies at a depth of 0.0 Å for Sr, 0.2 Å for N and 0.4 Å for Zr", "hse06_gap_eV": 1.15, "r2scan_rvv10_gap_without_spin_orbit_coupling_eV": 0.6, "spin_orbit_coupling_included": true, "bare_ionisation_energy_eV": 3.5, "bare_electron_affinity_eV": 2.35}, "film": {"formula": "YAg", "space_group": "Pm-3m", "lattice_lengths_A": [3.61, 3.61, 3.61], "face": "(110)", "cells_in_the_ending": 1, "outer_planes_before_relaxing": "YAg, YAg at 2.6 Å", "on_the_relaxed_bare_face": "each element's outermost atom lies at a depth of 0.0 Å for Y and 0.3 Å for Ag", "note": "The lattice lengths are the unstrained crystal's, and the bare levels the strained film's.", "bare_work_function_eV": 3.44}, "fit": "4 cells of YAg(110) on 3 of SrZrN₂(10-14), with [001] along [20-2-1], in 71.5 Å² and 160 atoms; the film is strained by −1.0% and −2.0% in the plane and +1.5% along its normal", "values": {"electron_barrier_eV": -0.32, "hole_barrier_eV": 1.46, "work_of_separation_J_per_m2": 1.49, "shortest_distance_across_A": 2.29, "interface_dipole_eV": 1.4}, "standard_errors": {"electron_barrier_eV": 0.32, "hole_barrier_eV": 0.32, "interface_dipole_eV": 0.32}, "definitions": {"electron_barrier_eV": "The substrate's conduction edge less the Fermi level.", "hole_barrier_eV": "The Fermi level less the substrate's valence edge.", "work_of_separation_J_per_m2": "The energy to part the interface into two relaxed slabs, with the film still strained.", "shortest_distance_across_A": "The shortest distance between an atom of the substrate and one of the film.", "interface_dipole_eV": "How far joining raises the film's levels against the substrate's, from where a common vacuum level puts them.", "standard_errors": "Rough allowances for tied endings, a field in a slab, charge in r²SCAN's bands or a semimetal's gap on the k-mesh. They aren't statistical, and leave out the method's own error."}, "search": ["the learned potential PET-MAD, with D3's dispersion, relaxed 32 placings, and has a work of separation of 1.39 J/m² for this one", "SrZrN₂ ends, before relaxing and in one cell of its face, in SrZrN, N at 0.3 Å, SrZrN at 2.5 Å, N at 2.8 Å", "YAg ends, before relaxing and in one cell of its face, in YAg, YAg at 2.6 Å"], "other_endings": [], "bonding": "shortest distance across 2.29 Å (Y–N, the film's atom first); contacts within 1.17 times their covalent radii and 0.7 Å of both atoms' shortest: Y–N 5.6 per nm² at 2.29–2.37 Å, Ag–Sr 4.2 per nm² at 3.10–3.35 Å, Ag–Zr 4.2 per nm² at 3.22–3.38 Å", "structure": {"cell_A": [[0.0, 7.076, 0.0], [-10.109, 0.0, 0.0], [0.0, 0.0, 50.4]], "symbols": "N Sr Zr N N Sr Zr N N Sr Zr N N Sr Zr N N Sr Zr N N Sr Zr N N Sr Zr N N Sr Zr N N Sr Zr N N Sr Zr N N Sr Zr N N Sr Zr N N Sr Zr N N Sr Zr N N Sr Zr N N Sr Zr N N Sr Zr N N Sr Zr N N Sr Zr N N Sr Zr N N Sr Zr N N Sr Zr N N Sr Zr N N Sr Zr N N Sr Zr N N Sr Zr N N Sr Zr N N Sr Zr N N Sr Zr N N Sr Zr N Y Ag Y Ag Y Ag Y Ag Y Ag Y Ag Y Ag Y Ag Y Ag Y Ag Y Ag Y Ag Y Ag Y Ag Y Ag Y Ag Y Ag Y Ag Y Ag Y Ag", "substrate_atoms": 120, "positions_from_the_learned_potential_A": [[-3.38, 1.75, 7.76], [-5.05, 6.74, 7.54], [-5.05, 3.19, 7.97], [-3.38, 4.77, 7.98], [-5.06, 3.31, 10.05], [-3.37, 1.27, 10.21], [-3.37, 4.92, 10.17], [-5.06, 6.38, 10.33], [-3.37, 4.93, 12.46], [-5.05, 2.92, 12.62], [-5.05, 6.46, 12.62], [-3.37, 0.91, 12.78], [-5.05, 6.54, 14.9], [-3.37, 4.52, 15.06], [-3.37, 0.99, 15.06], [-5.05, 2.51, 15.22], [-3.37, 1.07, 17.34], [-5.05, 6.13, 17.5], [-5.05, 2.59, 17.5], [-3.37, 4.11, 17.66], [-5.05, 2.67, 19.77], [-3.37, 0.66, 19.94], [-3.37, 4.2, 19.94], [-5.05, 5.72, 20.1], [-3.37, 4.28, 22.21], [-5.05, 2.26, 22.37], [-5.05, 5.8, 22.37], [-3.37, 0.25, 22.53], [-5.05, 5.88, 24.65], [-3.37, 3.87, 24.81], [-3.37, 0.33, 24.81], [-5.05, 1.85, 24.97], [-3.36, 0.41, 27.1], [-5.05, 5.49, 27.13], [-5.06, 1.88, 27.16], [-3.3, 3.47, 27.35], [-5.05, 2.09, 29.34], [-6.62, 0.07, 29.7], [-6.64, 3.57, 29.44], [-5.05, 5.01, 29.55], [-0.01, 1.75, 7.76], [-1.68, 6.74, 7.54], [-1.68, 3.19, 7.97], [-0.01, 4.77, 7.98], [-1.69, 3.31, 10.05], [-10.11, 1.27, 10.21], [-0.0, 4.92, 10.17], [-1.69, 6.38, 10.33], [-0.0, 4.93, 12.46], [-1.68, 2.92, 12.62], [-1.68, 6.46, 12.62], [-0.0, 0.91, 12.78], [-1.68, 6.54, 14.9], [-0.0, 4.52, 15.06], [-0.0, 0.99, 15.06], [-1.68, 2.51, 15.22], [-0.0, 1.07, 17.34], [-1.68, 6.13, 17.5], [-1.68, 2.59, 17.5], [-0.0, 4.11, 17.66], [-1.68, 2.67, 19.77], [-0.0, 0.66, 19.94], [-0.0, 4.2, 19.94], [-1.68, 5.72, 20.1], [-0.0, 4.28, 22.21], [-1.68, 2.26, 22.37], [-1.68, 5.8, 22.37], [-0.0, 0.25, 22.53], [-1.68, 5.88, 24.65], [-0.0, 3.87, 24.81], [-0.0, 0.33, 24.81], [-1.68, 1.85, 24.97], [-0.0, 0.43, 27.15], [-1.66, 5.51, 27.29], [-1.68, 1.9, 27.2], [-10.11, 3.44, 27.54], [-1.77, 2.04, 29.83], [-3.49, 0.07, 29.71], [-3.46, 3.57, 29.44], [-1.76, 5.06, 29.97], [-6.75, 1.75, 7.76], [-8.42, 6.74, 7.54], [-8.42, 3.19, 7.97], [-6.75, 4.77, 7.98], [-8.43, 3.31, 10.05], [-6.74, 1.27, 10.21], [-6.74, 4.92, 10.17], [-8.43, 6.38, 10.33], [-6.74, 4.93, 12.46], [-8.42, 2.92, 12.62], [-8.42, 6.46, 12.62], [-6.74, 0.91, 12.78], [-8.42, 6.54, 14.9], [-6.74, 4.52, 15.06], [-6.74, 0.99, 15.06], [-8.42, 2.51, 15.22], [-6.74, 1.07, 17.34], [-8.42, 6.13, 17.5], [-8.42, 2.59, 17.5], [-6.74, 4.11, 17.66], [-8.42, 2.67, 19.77], [-6.74, 0.66, 19.94], [-6.74, 4.2, 19.94], [-8.42, 5.72, 20.1], [-6.74, 4.28, 22.21], [-8.42, 2.26, 22.37], [-8.42, 5.8, 22.37], [-6.74, 0.25, 22.53], [-8.42, 5.88, 24.65], [-6.74, 3.87, 24.81], [-6.74, 0.33, 24.81], [-8.42, 1.85, 24.97], [-6.75, 0.41, 27.1], [-8.44, 5.51, 27.29], [-8.43, 1.9, 27.21], [-6.8, 3.46, 27.35], [-8.34, 2.03, 29.81], [-10.11, 0.07, 29.9], [-10.1, 3.55, 29.71], [-8.36, 5.05, 29.97], [-7.57, 1.82, 42.86], [-5.05, 3.59, 42.61], [-5.04, 1.82, 40.23], [-7.57, 3.59, 40.34], [-7.57, 1.82, 37.66], [-5.04, 3.59, 37.66], [-5.04, 1.84, 34.99], [-7.58, 3.57, 34.91], [-7.85, 1.88, 32.18], [-5.05, 3.55, 32.5], [-2.52, 1.82, 42.86], [-10.1, 3.59, 42.61], [-10.1, 1.82, 40.23], [-2.51, 3.59, 40.34], [-2.51, 1.82, 37.66], [-10.09, 3.59, 37.66], [-10.1, 1.83, 35.27], [-2.5, 3.59, 34.91], [-2.24, 1.88, 32.18], [-10.1, 3.57, 32.95], [-7.57, 5.36, 42.86], [-5.05, 0.05, 42.61], [-5.04, 5.36, 40.23], [-7.57, 0.05, 40.34], [-7.57, 5.36, 37.66], [-5.04, 0.05, 37.66], [-5.05, 5.34, 34.99], [-7.56, 0.07, 34.9], [-7.83, 5.29, 32.22], [-5.05, 0.09, 32.64], [-2.52, 5.36, 42.86], [-10.1, 0.05, 42.61], [-10.1, 5.36, 40.23], [-2.51, 0.05, 40.34], [-2.51, 5.36, 37.66], [-10.09, 0.05, 37.66], [-10.09, 5.35, 35.26], [-2.52, 0.06, 34.91], [-2.26, 5.3, 32.22], [-10.09, 0.06, 33.0]], "relaxed_positions_A": [[-3.38, 1.75, 7.76], [-5.05, 6.74, 7.54], [-5.05, 3.19, 7.97], [-3.38, 4.77, 7.98], [-5.06, 3.31, 10.05], [-3.37, 1.27, 10.21], [-3.37, 4.92, 10.17], [-5.06, 6.38, 10.33], [-3.37, 4.93, 12.46], [-5.05, 2.92, 12.62], [-5.05, 6.46, 12.62], [-3.37, 0.91, 12.78], [-5.05, 6.54, 14.9], [-3.37, 4.52, 15.06], [-3.37, 0.99, 15.06], [-5.05, 2.51, 15.22], [-3.37, 1.07, 17.34], [-5.05, 6.13, 17.5], [-5.05, 2.59, 17.5], [-3.37, 4.11, 17.66], [-5.05, 2.67, 19.77], [-3.37, 0.66, 19.94], [-3.37, 4.2, 19.94], [-5.05, 5.72, 20.1], [-3.37, 4.28, 22.21], [-5.05, 2.26, 22.37], [-5.05, 5.8, 22.37], [-3.37, 0.25, 22.53], [-5.05, 5.88, 24.65], [-3.37, 3.87, 24.81], [-3.37, 0.33, 24.81], [-5.05, 1.85, 24.97], [-3.36, 0.43, 27.12], [-5.05, 5.51, 27.15], [-5.05, 1.89, 27.18], [-3.31, 3.47, 27.38], [-5.05, 2.09, 29.37], [-6.63, 0.08, 29.7], [-6.64, 3.57, 29.47], [-5.05, 5.01, 29.6], [-0.01, 1.75, 7.76], [-1.68, 6.74, 7.54], [-1.68, 3.19, 7.97], [-0.01, 4.77, 7.98], [-1.69, 3.31, 10.05], [-10.11, 1.27, 10.21], [-0.0, 4.92, 10.17], [-1.69, 6.38, 10.33], [0.0, 4.93, 12.46], [-1.68, 2.92, 12.62], [-1.68, 6.46, 12.62], [0.0, 0.91, 12.78], [-1.68, 6.54, 14.9], [0.0, 4.52, 15.06], [0.0, 0.99, 15.06], [-1.68, 2.51, 15.22], [0.0, 1.07, 17.34], [-1.68, 6.13, 17.5], [-1.68, 2.59, 17.5], [0.0, 4.11, 17.66], [-1.68, 2.67, 19.77], [0.0, 0.66, 19.94], [0.0, 4.2, 19.94], [-1.68, 5.72, 20.1], [0.0, 4.28, 22.21], [-1.68, 2.26, 22.37], [-1.68, 5.8, 22.37], [0.0, 0.25, 22.53], [-1.68, 5.88, 24.65], [0.0, 3.87, 24.81], [0.0, 0.33, 24.81], [-1.68, 1.85, 24.97], [0.0, 0.44, 27.17], [-1.66, 5.51, 27.29], [-1.67, 1.9, 27.18], [-10.11, 3.44, 27.57], [-1.76, 2.04, 29.89], [-3.48, 0.08, 29.7], [-3.46, 3.57, 29.47], [-1.75, 5.06, 29.99], [-6.75, 1.75, 7.76], [-8.42, 6.74, 7.54], [-8.42, 3.19, 7.97], [-6.75, 4.77, 7.98], [-8.43, 3.31, 10.05], [-6.74, 1.27, 10.21], [-6.74, 4.92, 10.17], [-8.43, 6.38, 10.33], [-6.74, 4.93, 12.46], [-8.42, 2.92, 12.62], [-8.42, 6.46, 12.62], [-6.74, 0.91, 12.78], [-8.42, 6.54, 14.9], [-6.74, 4.52, 15.06], [-6.74, 0.99, 15.06], [-8.42, 2.51, 15.22], [-6.74, 1.07, 17.34], [-8.42, 6.13, 17.5], [-8.42, 2.59, 17.5], [-6.74, 4.11, 17.66], [-8.42, 2.67, 19.77], [-6.74, 0.66, 19.94], [-6.74, 4.2, 19.94], [-8.42, 5.72, 20.1], [-6.74, 4.28, 22.21], [-8.42, 2.26, 22.37], [-8.42, 5.8, 22.37], [-6.74, 0.25, 22.53], [-8.42, 5.88, 24.65], [-6.74, 3.87, 24.81], [-6.74, 0.33, 24.81], [-8.42, 1.85, 24.97], [-6.75, 0.43, 27.12], [-8.45, 5.51, 27.29], [-8.44, 1.9, 27.18], [-6.8, 3.47, 27.38], [-8.34, 2.04, 29.88], [-10.11, 0.07, 29.88], [-10.1, 3.55, 29.74], [-8.36, 5.06, 29.99], [-7.58, 1.83, 42.79], [-5.05, 3.6, 42.54], [-5.05, 1.82, 40.16], [-7.58, 3.6, 40.27], [-7.57, 1.83, 37.59], [-5.05, 3.6, 37.59], [-5.04, 1.86, 34.98], [-7.6, 3.58, 34.9], [-7.88, 1.89, 32.2], [-5.05, 3.55, 32.45], [-2.52, 1.83, 42.79], [-10.11, 3.6, 42.54], [-10.1, 1.82, 40.16], [-2.52, 3.6, 40.27], [-2.52, 1.83, 37.59], [-10.1, 3.6, 37.59], [-10.11, 1.82, 35.22], [-2.49, 3.6, 34.91], [-2.22, 1.89, 32.2], [-10.1, 3.6, 32.96], [-7.58, 5.37, 42.79], [-5.05, 0.06, 42.54], [-5.05, 5.36, 40.16], [-7.58, 0.06, 40.27], [-7.57, 5.36, 37.59], [-5.05, 0.06, 37.59], [-5.05, 5.35, 34.99], [-7.55, 0.08, 34.88], [-7.83, 5.28, 32.2], [-5.05, 0.1, 32.65], [-2.52, 5.37, 42.79], [-10.11, 0.06, 42.54], [-10.1, 5.36, 40.16], [-2.52, 0.06, 40.27], [-2.52, 5.36, 37.59], [-10.1, 0.06, 37.59], [-10.1, 5.36, 35.22], [-2.54, 0.06, 34.88], [-2.27, 5.28, 32.2], [-10.1, 0.05, 32.98]], "largest_force_eV_per_A": 0.017}, "notes_on_the_results": {"warnings": ["The Fermi level has reached r²SCAN's own conduction band, whose carriers hold it back, so the barriers are less sure. The edges are read just behind the relaxed atoms.", "A negative barrier's size isn't reliable, since the edges were corrected after the charge had settled, and the k-mesh misses the band's extremum. It means that there is little or no barrier, and that the other is about the gap."]}, "run_times": ["structure search with the learned potential PET-MAD and D3 (160 atoms): 292 s on 16 vCPUs (AMD EPYC).", "r²SCAN+rVV10 potentials and edges of a bulk crystal in our DFT code (4 atoms): 5 s on 16 vCPUs (AMD EPYC).", "HSE06 band edges of a bulk crystal in our DFT code (4 atoms): 13 s on 16 vCPUs (AMD EPYC).", "r²SCAN+rVV10 relaxation of a slab in our DFT code, 3 runs (40 to 160 atoms): 64 to 416 s each on 16 vCPUs (AMD EPYC, Intel Xeon).", "r²SCAN+rVV10 single point of a slab in our DFT code (160 atoms): 423 s on 60 vCPUs (Intel Xeon).", "r²SCAN+rVV10 single point of a slab in our DFT code, 2 runs (40 to 120 atoms): 79 to 114 s each on 16 vCPUs (AMD EPYC, Intel Xeon)."]}